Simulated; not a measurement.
{"material": "P6₃/mmc BN(0001) on Pnma Ca₂Si(100)", "family": "junctions of semiconductors and insulators", "design": {"substrate": "Ca2Si", "film": "BN", "fit": 1}, "method": "One abrupt interface between two stoichiometric slabs in vacuum, at 0 K, with the film strained to the substrate. Indices are on the axes of each space group's standard setting. Each crystal was relaxed beforehand in r²SCAN+rVV10 in VASP. The learned potential PET-MAD ranked its faces and endings, and with D3 chose the arrangement, and but for magnetic metals and some other magnets set the film's thinning and inner displacements and each slab's far face, which DFT holds as they are. r²SCAN+rVV10 in our DFT code (PAW, 480 eV, dipole correction) relaxed up to 6 Å on each side of the interface, and the same atoms of each slab alone, for up to three pairs of endings. The values are those of the pair with the highest work of separation less the cost of its two cuts, which is the potential's less what the bare slabs gain in DFT. Band edges are those of the unstrained bulk crystals in HSE06, plus any spin–orbit shift from r²SCAN in VASP, lined up by the atoms' potentials in each slab's middle, and followed to the interface along any field there.", "check_against_measurements": {"summary": "The valence offsets were compared with published measurements on 103 pairs, whatever face was measured, and the conduction offsets on 40, many of them derived from measured gaps. They were 0.91 and 0.93 eV off (root mean square). Half of the valence offsets were within 0.38 eV, but 19 missed by over 1 eV, and the worst by 3.9 eV. Sorted afterwards, those with a face that is said to be made neutral by a partly filled plane, or with a warning of a field, did no better than predicting no change, and those with a gap of over 6 eV were about 1.2 eV off. The work and the dipole are unchecked. About a fifth of the library was added after this comparison: most of its magnets, ordered alloys and semimetals, every crystal of over 24 atoms, and those with Pr, Nd or a noble gas.", "properties": {"valence offset": {"bar": "missed, with a mean error in a change of 0.92 eV, against a bar of 0.35 and 1.76 for predicting no change", "least_change_taken_as_resolved": "0.95 eV"}, "conduction offset": {"bar": "missed, with a mean error in a change of 0.70 eV, against a bar of 0.35 and 1.42 for predicting no change", "least_change_taken_as_resolved": "0.95 eV"}}}, "warnings": ["Nothing tests how far the two crystals would react in time, or whether this interface could be grown. Other faces, endings or oxygen contents can give very different values."], "caution": "Some of these results are doubtful; see the notes after them.", "substrate": {"formula": "Ca2Si", "space_group": "Pnma", "lattice_lengths_A": [7.59, 4.809, 8.998], "face": "(100)", "cells_in_the_ending": 1, "outer_planes_before_relaxing": "Ca, Ca at 1.0 Å, Si₂ at 1.8 Å, Ca at 2.5 Å (the cut goes through a plane of Ca₂, and leaves it partly filled, with Ca)", "on_the_relaxed_bare_face": "each element's outermost atom lies at a depth of 0.0 Å for Ca and 1.1 Å for Si", "hse06_gap_eV": 0.68, "r2scan_rvv10_gap_without_spin_orbit_coupling_eV": 0.5, "spin_orbit_coupling_included": false, "bare_ionisation_energy_eV": 2.45, "bare_electron_affinity_eV": 1.78}, "film": {"formula": "BN", "space_group": "P6_3/mmc", "lattice_lengths_A": [2.502, 2.502, 6.471], "face": "(0001)", "cells_in_the_ending": 1, "outer_planes_before_relaxing": "BN, BN at 3.2 Å", "on_the_relaxed_bare_face": "each element's outermost atom lies at a depth of 0.0 Å for B and 0.0 Å for N", "note": "The lattice lengths are the unstrained crystal's, and the bare levels the strained film's.", "hse06_gap_eV": 5.52, "r2scan_rvv10_gap_without_spin_orbit_coupling_eV": 4.72, "spin_orbit_coupling_included": false, "bare_ionisation_energy_eV": 6.6, "bare_electron_affinity_eV": 1.09}, "fit": "8 cells of BN(0001) on 1 of Ca₂Si(100), with [11-20] along [010], in 43.3 Å² and 132 atoms; the film is strained by +3.8% and −3.9% in the plane and +0.6% along its normal", "values": {"valence_offset_eV": -4.88, "conduction_offset_eV": -0.04, "work_of_separation_J_per_m2": 0.29, "shortest_distance_across_A": 2.97, "interface_dipole_eV": -0.73, "alignment": "between types I and II, as the two conduction edges are nearly level"}, "standard_errors": {}, "definitions": {"valence_offset_eV": "The film's valence edge less the substrate's.", "conduction_offset_eV": "The film's conduction edge less the substrate's.", "work_of_separation_J_per_m2": "The energy to part the interface into two relaxed slabs, with the film still strained.", "shortest_distance_across_A": "The shortest distance between an atom of the substrate and one of the film.", "interface_dipole_eV": "How far joining raises the film's levels against the substrate's, from where a common vacuum level puts them."}, "search": ["the learned potential PET-MAD, with D3's dispersion, relaxed 32 placings, and has a work of separation of 0.37 J/m² for this one", "Ca₂Si ends, before relaxing and in one cell of its face, in Ca, Ca at 1.0 Å, Si₂ at 1.8 Å, Ca at 2.5 Å (the cut goes through a plane of Ca₂, and leaves it partly filled, with Ca)", "BN ends, before relaxing and in one cell of its face, in BN, BN at 3.2 Å"], "other_endings": [], "bonding": "shortest distance across 2.97 Å (N–Ca, the film's atom first); contacts within 1.17 times their covalent radii and 0.7 Å of both atoms' shortest: B–Ca 2.3 per nm² at 2.99 Å", "structure": {"cell_A": [[4.809, 0.0, 0.0], [0.0, 8.998, 0.0], [0.0, 0.0, 56.0]], "symbols": "Ca Ca Si Si Ca Ca Ca Ca Si Si Ca Ca Ca Ca Si Si Ca Ca Ca Ca Si Si Ca Ca Ca Ca Si Si Ca Ca Ca Ca Si Si Ca Ca B N B N B N B N B N B N B N B N B N B N B N B N B N B N B N B N B N B N B N B N B N B N B N B N B N B N B N B N B N B N B N B N B N B N B N B N B N B N B N B N B N B N B N B N B N B N B N B N", "substrate_atoms": 36, "positions_from_the_learned_potential_A": [[1.2, 7.29, 7.55], [1.2, 3.65, 8.02], [3.6, 5.55, 8.67], [1.2, 0.95, 9.08], [3.61, 8.47, 9.72], [3.61, 2.9, 10.61], [1.21, 6.11, 10.97], [1.2, 0.68, 12.05], [3.61, 8.06, 12.71], [1.2, 3.56, 12.75], [3.61, 5.18, 13.46], [3.61, 1.61, 14.48], [1.2, 7.39, 14.77], [1.2, 3.82, 15.8], [3.61, 5.44, 16.5], [1.2, 0.94, 16.55], [3.61, 8.32, 17.25], [3.61, 2.89, 18.28], [1.2, 6.11, 18.57], [1.2, 0.68, 19.59], [3.61, 8.06, 20.3], [1.2, 3.56, 20.34], [3.61, 5.18, 21.05], [3.61, 1.61, 22.07], [1.2, 7.39, 22.36], [1.2, 3.82, 23.39], [3.61, 5.44, 24.09], [1.19, 0.93, 24.03], [3.6, 8.33, 24.79], [3.61, 2.96, 25.9], [1.2, 6.13, 26.25], [1.19, 0.59, 27.08], [3.59, 8.1, 27.75], [1.21, 3.54, 28.02], [3.61, 5.39, 28.87], [3.57, 1.77, 29.34], [0.92, 4.95, 48.45], [2.12, 5.72, 48.45], [2.12, 5.66, 45.1], [0.92, 4.89, 45.1], [0.91, 4.92, 41.75], [2.11, 5.69, 41.75], [2.11, 5.69, 38.49], [0.91, 4.91, 38.5], [0.94, 4.92, 35.14], [2.14, 5.69, 35.14], [2.2, 5.62, 31.88], [1.01, 4.85, 31.94], [4.53, 2.7, 48.45], [0.92, 3.47, 48.45], [0.92, 3.41, 45.1], [4.52, 2.64, 45.1], [4.52, 2.67, 41.75], [0.91, 3.44, 41.75], [0.91, 3.44, 38.49], [4.51, 2.67, 38.5], [4.55, 2.67, 35.14], [0.94, 3.44, 35.14], [1.01, 3.38, 31.88], [4.61, 2.6, 31.87], [3.32, 4.95, 48.45], [4.53, 5.72, 48.45], [4.52, 5.66, 45.1], [3.32, 4.89, 45.1], [3.32, 4.92, 41.75], [4.52, 5.69, 41.75], [4.51, 5.69, 38.49], [3.31, 4.91, 38.5], [3.35, 4.92, 35.14], [4.55, 5.69, 35.13], [4.62, 5.62, 31.89], [3.41, 4.85, 31.77], [2.12, 2.7, 48.45], [3.32, 3.47, 48.45], [3.32, 3.41, 45.1], [2.12, 2.64, 45.1], [2.11, 2.67, 41.75], [3.32, 3.44, 41.75], [3.31, 3.44, 38.49], [2.11, 2.67, 38.5], [2.14, 2.67, 35.15], [3.35, 3.44, 35.13], [3.41, 3.37, 31.88], [2.21, 2.6, 31.88], [0.92, 0.45, 48.45], [2.12, 1.22, 48.45], [2.12, 1.16, 45.1], [0.92, 0.39, 45.1], [0.91, 0.42, 41.75], [2.11, 1.19, 41.75], [2.11, 1.19, 38.49], [0.91, 0.42, 38.5], [0.94, 0.42, 35.15], [2.14, 1.19, 35.14], [2.21, 1.11, 31.94], [1.01, 0.34, 31.97], [4.53, 7.2, 48.45], [0.92, 7.97, 48.45], [0.92, 7.91, 45.1], [4.52, 7.14, 45.1], [4.52, 7.17, 41.75], [0.91, 7.94, 41.75], [0.91, 7.93, 38.49], [4.51, 7.16, 38.5], [4.55, 7.17, 35.15], [0.94, 7.94, 35.14], [1.01, 7.86, 31.91], [4.62, 7.1, 31.88], [3.32, 0.45, 48.45], [4.53, 1.22, 48.45], [4.52, 1.16, 45.1], [3.32, 0.39, 45.1], [3.32, 0.42, 41.75], [4.52, 1.19, 41.75], [4.51, 1.19, 38.49], [3.31, 0.42, 38.5], [3.35, 0.42, 35.15], [4.55, 1.19, 35.13], [4.62, 1.11, 31.95], [3.42, 0.36, 31.85], [2.12, 7.2, 48.45], [3.32, 7.97, 48.45], [3.32, 7.91, 45.1], [2.12, 7.14, 45.1], [2.11, 7.17, 41.75], [3.32, 7.94, 41.75], [3.31, 7.93, 38.49], [2.11, 7.16, 38.5], [2.15, 7.17, 35.15], [3.35, 7.94, 35.14], [3.41, 7.87, 31.86], [2.21, 7.1, 31.87]], "relaxed_positions_A": [[1.2, 7.29, 7.55], [1.2, 3.65, 8.02], [3.6, 5.55, 8.67], [1.2, 0.95, 9.08], [3.61, 8.47, 9.72], [3.61, 2.9, 10.61], [1.21, 6.11, 10.97], [1.2, 0.68, 12.05], [3.61, 8.06, 12.71], [1.2, 3.56, 12.75], [3.61, 5.18, 13.46], [3.61, 1.61, 14.48], [1.2, 7.39, 14.77], [1.2, 3.82, 15.8], [3.61, 5.44, 16.5], [1.2, 0.94, 16.55], [3.61, 8.32, 17.25], [3.61, 2.89, 18.28], [1.2, 6.11, 18.57], [1.2, 0.68, 19.59], [3.61, 8.06, 20.3], [1.2, 3.56, 20.34], [3.61, 5.18, 21.05], [3.61, 1.61, 22.07], [1.2, 7.39, 22.36], [1.2, 3.82, 23.39], [3.61, 5.44, 24.09], [1.2, 0.96, 24.09], [3.6, 8.32, 24.8], [3.6, 2.89, 25.82], [1.19, 6.1, 26.21], [1.19, 0.56, 27.12], [3.59, 8.11, 27.78], [1.18, 3.49, 28.1], [3.59, 5.37, 28.72], [3.58, 1.8, 29.24], [0.96, 4.87, 48.4], [2.16, 5.64, 48.4], [2.16, 5.58, 45.05], [0.95, 4.81, 45.05], [0.95, 4.85, 41.7], [2.15, 5.62, 41.7], [2.15, 5.61, 38.45], [0.94, 4.84, 38.45], [0.95, 4.93, 35.18], [2.15, 5.7, 35.18], [2.21, 5.62, 31.92], [1.01, 4.85, 31.98], [4.56, 2.62, 48.4], [0.95, 3.39, 48.4], [0.95, 3.33, 45.05], [4.56, 2.56, 45.05], [4.55, 2.6, 41.7], [0.95, 3.37, 41.7], [0.94, 3.36, 38.45], [4.55, 2.59, 38.45], [4.56, 2.68, 35.18], [0.95, 3.45, 35.18], [1.02, 3.38, 31.88], [4.62, 2.6, 31.91], [3.36, 4.87, 48.4], [4.56, 5.64, 48.4], [4.56, 5.58, 45.05], [3.36, 4.81, 45.05], [3.35, 4.85, 41.7], [4.55, 5.62, 41.7], [4.55, 5.61, 38.45], [3.35, 4.84, 38.45], [3.36, 4.93, 35.18], [4.56, 5.7, 35.18], [4.63, 5.62, 31.93], [3.42, 4.85, 31.86], [2.16, 2.62, 48.4], [3.36, 3.39, 48.4], [3.36, 3.33, 45.05], [2.15, 2.56, 45.05], [2.15, 2.6, 41.7], [3.35, 3.37, 41.7], [3.35, 3.36, 38.45], [2.15, 2.59, 38.45], [2.15, 2.68, 35.18], [3.36, 3.45, 35.18], [3.42, 3.37, 31.92], [2.22, 2.6, 31.94], [0.96, 0.38, 48.4], [2.16, 1.15, 48.4], [2.16, 1.08, 45.05], [0.95, 0.31, 45.05], [0.95, 0.35, 41.7], [2.15, 1.12, 41.7], [2.15, 1.11, 38.45], [0.94, 0.34, 38.45], [0.95, 0.43, 35.18], [2.15, 1.2, 35.18], [2.21, 1.12, 31.96], [1.01, 0.35, 31.97], [4.56, 7.12, 48.4], [0.95, 7.89, 48.4], [0.95, 7.83, 45.05], [4.56, 7.06, 45.05], [4.55, 7.09, 41.7], [0.95, 7.87, 41.7], [0.94, 7.86, 38.45], [4.55, 7.09, 38.45], [4.56, 7.18, 35.18], [0.95, 7.95, 35.18], [1.01, 7.86, 31.92], [4.62, 7.1, 31.92], [3.36, 0.38, 48.4], [4.56, 1.15, 48.4], [4.56, 1.08, 45.05], [3.36, 0.31, 45.05], [3.35, 0.35, 41.7], [4.55, 1.12, 41.7], [4.55, 1.11, 38.45], [3.35, 0.34, 38.45], [3.36, 0.43, 35.18], [4.56, 1.2, 35.18], [4.63, 1.11, 31.96], [3.42, 0.36, 31.88], [2.16, 7.12, 48.4], [3.36, 7.89, 48.4], [3.36, 7.83, 45.05], [2.15, 7.06, 45.05], [2.15, 7.09, 41.7], [3.35, 7.87, 41.7], [3.35, 7.86, 38.45], [2.15, 7.09, 38.45], [2.15, 7.18, 35.18], [3.36, 7.95, 35.18], [3.42, 7.86, 31.86], [2.22, 7.1, 31.91]], "largest_force_eV_per_A": 0.03}, "notes_on_the_results": {"warnings": ["Ca₂Si's bare levels, and so the dipole, are those of its partly filled plane, and may be far from a real surface's. So may the line-up, where the crystals hardly bond."]}, "run_times": ["structure search with the learned potential PET-MAD and D3 (132 atoms): 484 s on 16 vCPUs (AMD EPYC).", "r²SCAN+rVV10 potentials and edges of a bulk crystal in our DFT code, 2 runs (4 to 12 atoms): 3 to 7 s each on 16 vCPUs (AMD EPYC).", "HSE06 band edges of a bulk crystal in our DFT code, 2 runs (4 to 12 atoms): 4 to 19 s each on 16 vCPUs (AMD EPYC, Intel Xeon).", "r²SCAN+rVV10 relaxation of a slab in our DFT code, 3 runs (36 to 132 atoms): 35 to 191 s each on 16 vCPUs (AMD EPYC, Intel Xeon).", "r²SCAN+rVV10 single point of a slab in our DFT code, 3 runs (36 to 132 atoms): 59 to 172 s each on 16 vCPUs (AMD EPYC, Intel Xeon)."]}